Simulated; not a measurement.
{"formula": "AuGeP", "space_group": "R3m", "property": "orbital make-up of the electronic states", "method": {"name": "r²SCAN, with Löwdin's projections of the states", "program": "our DFT code", "known_error": "In our tests on 61 crystals, our DFT code and VASP agreed within 0.05 eV on a centre and 1 point on a share nine times in ten, but another choice of orbitals often changes a share by 10 to 60% of itself, and typically moves a centre by 0.1 eV, or by 0.3 for an early metal's d and 0.7 for a metal's p."}, "notes": ["Our DFT code projects the states on free atoms' orbitals, made orthogonal by Löwdin's method, and our own script averages over energy, so counts and shares are approximate.", "A shell's centre is the mean energy of the middle 80% of its filled states, over all its element's atoms, and its marks are the means around their 10% and 90% points. Its count includes its share of the bonds, so a formally empty shell has one too.", "Energies are from the valence-band top, and states are counted down to −12 eV, or −17 for Ge 4s, Ge 4p and P 3p. A shell may have gaps between its marks, so its centre is a mean and needn't be a level. Weight in a distant band can pull a mark far out, and the centre too.", "The shares of the highest filled and the lowest empty state are means over any states that are degenerate with them. Those within 0.3 eV can differ, since a flatter band nearby can outweigh that state.", "These states are calculated without spin–orbit coupling, which would split Au 5d.", "The remaining notes are on the crystal's structure and ground state.", "With spin–orbit coupling a gap in r²SCAN is usually too narrow, so it needn't be nearer the real one than the gap without."], "caution": "Some of these results are doubtful; see the notes after them.", "structure": {"cell": {"a": 3.599, "c": 17.493}, "sites": [["Au", "3a", 0, 0, 0], ["Ge", "3a", 0, 0, 0.1384], ["P", "3a", 0, 0, 0.8667]], "relaxed_in": "r²SCAN", "starting_structure": "a guess, made by putting other elements into another crystal's structure, and relaxing or resizing it with learned potentials"}, "values": {"filled_shells": {"Au 5d": {"electrons_per_atom": 9.7, "centre_eV": -2.94, "lower_mark_eV": -4.4, "upper_mark_eV": -1.7}, "Ge 4s": {"electrons_per_atom": 1.4, "centre_eV": -8.41, "lower_mark_eV": -12.6, "upper_mark_eV": -2.8}, "Ge 4p": {"electrons_per_atom": 2.6, "centre_eV": -3.57, "lower_mark_eV": null, "upper_mark_eV": -0.8}, "P 3p": {"electrons_per_atom": 3.6, "centre_eV": -3.44, "lower_mark_eV": -7.8, "upper_mark_eV": -0.8}}, "shares_within_0.3_eV_of_the_valence_band_top_percent": {"P 3p": 53, "Ge 4p": 30, "Ge 4s": 5, "Au 5d": 5, "the rest": 8}, "shares_within_0.3_eV_of_the_conduction_band_bottom_percent": {"Ge 4p": 26, "P 3p": 17, "Ge 4s": 12, "Au 5d": 3, "the rest": 42}, "shares_of_the_highest_filled_state_percent": {"P 3p": 65, "Ge 4p": 21, "Au 5d": 12, "the rest": 3}, "shares_of_the_lowest_empty_state_percent": {"Ge 4p": 27, "P 3p": 17, "Ge 4s": 13, "Au 5d": 3, "the rest": 40}}, "ground_state": {"method": "r²SCAN", "program": "our DFT code", "energy_above_hull_meV_per_atom": 52, "magnetic_order": "none"}, "notes_on_the_results": {"notes": ["Part of Ge 4p lies far down, among the s bands, which pull its lower mark down to −10.1 eV, so that isn't given as a value.", "The rest of the states lies in shells that aren't named, such as most elements' outer s, or in no orbital, as between the atoms. At the conduction-band bottom it is so large that the named shells are a poor description. Most metals' empty p shells aren't projected on, so their neighbours' counts and shares take in part of that weight.", "The remaining notes are on the crystal's structure and ground state.", "The crystal lies 52 meV per atom above another structure of this formula, one from our own calculations in space group Cc.", "At its size, the gap in r²SCAN is typically 20 to 40% too narrow, by our tests, and can be under half the real one."]}, "run_times": {"this_property": ["Our DFT code, r²SCAN single point with density of states (3 atoms, 8×8×8 k-mesh, 18×18×18 k-mesh for the density of states): 28 s on 4 vCPUs (AMD EPYC)."]}}